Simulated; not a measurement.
{"series": "Reactions with HCl in the gas: protolysis, by its H–Cl, at a precursor's EtCp", "what_changes": "the precursor, which may be a fragment of one or the product of its earlier exchanges, and may never have been made", "about": "These values are gathered from the members' own records, and the series may have further members that aren't given here. A pair of members is compared in the methods that have both. The methods disagree on it if two put it in opposite orders, each by more than any stated margin, and it's otherwise too close to tell if one is within that margin. Signs are counted likewise. A percentage is null where the mean size is within the margin. Agreement between methods doesn't show that they're right.", "quantities": [{"quantity": "the reaction's enthalpy at 298 K, in kJ/mol", "methods_and_checks": ["Single points in def2-TZVPD in PySCF, on ωB97X-D3(BJ) structures (or in a few cases ωB97X-V's) that the learned potential OrbMol-v2 proposed, with harmonic thermal terms. Each is one reaction of free molecules in the gas, which was listed by rule, and the pair may react faster in another way. Against measurements on small molecules, ωB97M-V missed three of our five marks. Its reaction enthalpies are off by 7 kJ/mol on average (8%) in 27 cases with no transition metal, which passed, and by 20 (24%) in 14 with one, which missed. Its 16 rates of abstraction are off threefold on average, which passed. Its 12 other rates are off twentyfold, and their changes between like cases by 106%, which missed. The worst are its only two of transition metals: Ti(NMe2)4 with NH3 is ten million times too slow, for no known reason, and Fe(CO)4 with H2, which changes spin, 20,000 times too fast. Its 20 activation energies are off by 7 kJ/mol (42%), which missed. In that order CCSD(T), which lacks that Ti case, is off by 6%, 16%, elevenfold, eightfold and 21%. Four more cases have no calculated rate. Nearly all the rates are of silanes and germanes, and none is of Mo, W, Ru, Rh or Ir, nor of an exchange between centres, a silylation, an addition to an oxo or a transfer of O."], "members": [{"member": "Co(EtCp)2 + HCl → Co(EtCp)Cl + EtCpH (EtCp is ethylcyclopentadienyl, C7H9) (Co(EtCp)Cl as a quartet)", "note": "Its own record has doubts.", "ωB97M-V": -0.5, "PW6B95-D3(BJ)": 11.5, "PBE0-D3(BJ)": -2.7, "r²SCAN-D4": 45.3}, {"member": "Ir(EtCp)(CO)2 + HCl → IrCl(CO)2 + EtCpH (EtCp is ethylcyclopentadienyl, C7H9)", "note": "Its own record has doubts.", "ωB97M-V": 107.4, "PW6B95-D3(BJ)": 101.2, "PBE0-D3(BJ)": 98.6, "r²SCAN-D4": 85.2}, {"member": "Ir(EtCp)(chd) + HCl → Ir(chd)Cl + EtCpH (EtCp is ethylcyclopentadienyl, C7H9) (chd is 1,3-cyclohexadiene, C6H8)", "ωB97M-V": 112.6, "PW6B95-D3(BJ)": 104.8, "PBE0-D3(BJ)": 103.8, "r²SCAN-D4": 88.4}, {"member": "Ir(EtCp)(cod) + HCl → Ir(cod)Cl + EtCpH (EtCp is ethylcyclopentadienyl, C7H9) (cod is 1,5-cyclooctadiene, C8H12)", "ωB97M-V": 116.3, "PW6B95-D3(BJ)": 105.3, "PBE0-D3(BJ)": 105.0, "r²SCAN-D4": 91.6}, {"member": "MoH2(EtCp)2 + HCl → MoH2(EtCp)Cl + EtCpH (EtCp is ethylcyclopentadienyl, C7H9)", "ωB97M-V": 128.8, "PW6B95-D3(BJ)": 129.8, "PBE0-D3(BJ)": 127.0, "r²SCAN-D4": 113.1}, {"member": "Ni(EtCp)2 + HCl → Ni(EtCp)Cl + EtCpH (EtCp is ethylcyclopentadienyl, C7H9) (Ni(EtCp)2 as a triplet) (Ni(EtCp)Cl as a triplet)", "note": "Its own record has doubts.", "ωB97M-V": 6.3, "PW6B95-D3(BJ)": 8.8, "PBE0-D3(BJ)": 1.9, "r²SCAN-D4": 9.8}, {"member": "Rh(EtCp)(CO)2 + HCl → RhCl(CO)2 + EtCpH (EtCp is ethylcyclopentadienyl, C7H9)", "ωB97M-V": 99.9, "PW6B95-D3(BJ)": 100.6, "PBE0-D3(BJ)": 98.3, "r²SCAN-D4": 99.6}, {"member": "Rh(EtCp)(chd) + HCl → Rh(chd)Cl + EtCpH (EtCp is ethylcyclopentadienyl, C7H9) (chd is 1,3-cyclohexadiene, C6H8)", "ωB97M-V": 92.6, "PW6B95-D3(BJ)": 88.9, "PBE0-D3(BJ)": 86.5, "r²SCAN-D4": 81.5}, {"member": "Rh(EtCp)(cod) + HCl → Rh(cod)Cl + EtCpH (EtCp is ethylcyclopentadienyl, C7H9) (cod is 1,5-cyclooctadiene, C8H12)", "ωB97M-V": 83.9, "PW6B95-D3(BJ)": 78.1, "PBE0-D3(BJ)": 76.9, "r²SCAN-D4": 75.1}, {"member": "Ru(EtCp)(dmpd) + HCl → Ru(dmpd)Cl + EtCpH (dmpd is 2,4-dimethylpentadienyl, C7H11) (EtCp is ethylcyclopentadienyl, C7H9)", "ωB97M-V": 155.9, "PW6B95-D3(BJ)": 147.3, "PBE0-D3(BJ)": 143.9, "r²SCAN-D4": 133.2}, {"member": "Ru(EtCp)2 + HCl → Ru(EtCp)Cl + EtCpH (EtCp is ethylcyclopentadienyl, C7H9)", "ωB97M-V": 193.9, "PW6B95-D3(BJ)": 191.3, "PBE0-D3(BJ)": 189.5, "r²SCAN-D4": 180.1}], "agreement": {"margin": 4.0, "all methods": {"on_each_member's_sign": {"agree": 9, "disagree": 0, "too_close_to_tell": 2}, "on_each_pair's_order": {"agree": 48, "disagree": 4, "too_close_to_tell": 3}}, "PW6B95-D3(BJ) against ωB97M-V": {"on_each_member's_sign": {"agree": 10, "disagree": 0, "too_close_to_tell": 1}, "on_each_pair's_order": {"agree": 51, "disagree": 0, "too_close_to_tell": 4}, "mean_difference": -2.68, "mean_absolute_difference_as_percent_of_the_mean_size": 5.6, "mean_absolute_difference_in_changes_between_members_as_percent_of_their_mean_size": 11.5}, "PBE0-D3(BJ) against ωB97M-V": {"on_each_member's_sign": {"agree": 9, "disagree": 0, "too_close_to_tell": 2}, "on_each_pair's_order": {"agree": 53, "disagree": 0, "too_close_to_tell": 2}, "mean_difference": -6.22, "mean_absolute_difference_as_percent_of_the_mean_size": 6.2, "mean_absolute_difference_in_changes_between_members_as_percent_of_their_mean_size": 6.9}, "r²SCAN-D4 against ωB97M-V": {"on_each_member's_sign": {"agree": 10, "disagree": 0, "too_close_to_tell": 1}, "on_each_pair's_order": {"agree": 48, "disagree": 4, "too_close_to_tell": 3}, "mean_difference": -8.56, "mean_absolute_difference_as_percent_of_the_mean_size": 17.6, "mean_absolute_difference_in_changes_between_members_as_percent_of_their_mean_size": 31.8}}}, {"quantity": "the enthalpy of the fastest path's highest saddle over the free reactants at 298 K, in kJ/mol", "methods_and_checks": ["Single points in def2-TZVPD in PySCF, on ωB97X-D3(BJ) structures (or in a few cases ωB97X-V's) that the learned potential OrbMol-v2 proposed, with harmonic thermal terms. Each is one reaction of free molecules in the gas, which was listed by rule, and the pair may react faster in another way. Against measurements on small molecules, ωB97M-V missed three of our five marks. Its reaction enthalpies are off by 7 kJ/mol on average (8%) in 27 cases with no transition metal, which passed, and by 20 (24%) in 14 with one, which missed. Its 16 rates of abstraction are off threefold on average, which passed. Its 12 other rates are off twentyfold, and their changes between like cases by 106%, which missed. The worst are its only two of transition metals: Ti(NMe2)4 with NH3 is ten million times too slow, for no known reason, and Fe(CO)4 with H2, which changes spin, 20,000 times too fast. Its 20 activation energies are off by 7 kJ/mol (42%), which missed. In that order CCSD(T), which lacks that Ti case, is off by 6%, 16%, elevenfold, eightfold and 21%. Four more cases have no calculated rate. Nearly all the rates are of silanes and germanes, and none is of Mo, W, Ru, Rh or Ir, nor of an exchange between centres, a silylation, an addition to an oxo or a transfer of O."], "members": [{"member": "Co(EtCp)2 + HCl → Co(EtCp)Cl + EtCpH (EtCp is ethylcyclopentadienyl, C7H9) (Co(EtCp)Cl as a quartet)", "note": "Its own record has doubts.", "ωB97M-V": 51.7, "PW6B95-D3(BJ)": 55.2, "PBE0-D3(BJ)": 38.1, "r²SCAN-D4": 80.2}, {"member": "Ir(EtCp)(CO)2 + HCl → IrCl(CO)2 + EtCpH (EtCp is ethylcyclopentadienyl, C7H9)", "note": "Its own record has doubts.", "ωB97M-V": 122.5, "PW6B95-D3(BJ)": 114.3, "PBE0-D3(BJ)": 106.7, "r²SCAN-D4": 96.3}, {"member": "Ir(EtCp)(chd) + HCl → Ir(chd)Cl + EtCpH (EtCp is ethylcyclopentadienyl, C7H9) (chd is 1,3-cyclohexadiene, C6H8)", "ωB97M-V": 115.4, "PW6B95-D3(BJ)": 107.5, "PBE0-D3(BJ)": 101.8, "r²SCAN-D4": 89.3}, {"member": "Ir(EtCp)(cod) + HCl → Ir(cod)Cl + EtCpH (EtCp is ethylcyclopentadienyl, C7H9) (cod is 1,5-cyclooctadiene, C8H12)", "ωB97M-V": 100.7, "PW6B95-D3(BJ)": 89.4, "PBE0-D3(BJ)": 85.9, "r²SCAN-D4": 72.2}, {"member": "MoH2(EtCp)2 + HCl → MoH2(EtCp)Cl + EtCpH (EtCp is ethylcyclopentadienyl, C7H9)", "ωB97M-V": 110.4, "PW6B95-D3(BJ)": 98.6, "PBE0-D3(BJ)": 92.8, "r²SCAN-D4": 83.3}, {"member": "Rh(EtCp)(CO)2 + HCl → RhCl(CO)2 + EtCpH (EtCp is ethylcyclopentadienyl, C7H9)", "ωB97M-V": 97.8, "PW6B95-D3(BJ)": 92.0, "PBE0-D3(BJ)": 84.5, "r²SCAN-D4": 77.0}, {"member": "Rh(EtCp)(chd) + HCl → Rh(chd)Cl + EtCpH (EtCp is ethylcyclopentadienyl, C7H9) (chd is 1,3-cyclohexadiene, C6H8)", "ωB97M-V": 85.6, "PW6B95-D3(BJ)": 79.3, "PBE0-D3(BJ)": 73.2, "r²SCAN-D4": 62.7}, {"member": "Rh(EtCp)(cod) + HCl → Rh(cod)Cl + EtCpH (EtCp is ethylcyclopentadienyl, C7H9) (cod is 1,5-cyclooctadiene, C8H12)", "ωB97M-V": 70.8, "PW6B95-D3(BJ)": 62.2, "PBE0-D3(BJ)": 56.8, "r²SCAN-D4": 46.3}, {"member": "Ru(EtCp)(dmpd) + HCl → Ru(dmpd)Cl + EtCpH (dmpd is 2,4-dimethylpentadienyl, C7H11) (EtCp is ethylcyclopentadienyl, C7H9)", "ωB97M-V": 114.9, "PW6B95-D3(BJ)": 103.7, "PBE0-D3(BJ)": 100.2, "r²SCAN-D4": 86.9}, {"member": "Ru(EtCp)2 + HCl → Ru(EtCp)Cl + EtCpH (EtCp is ethylcyclopentadienyl, C7H9)", "ωB97M-V": 134.1, "PW6B95-D3(BJ)": 125.0, "PBE0-D3(BJ)": 124.5, "r²SCAN-D4": 111.3}], "agreement": {"margin": 4.0, "all methods": {"on_each_member's_sign": {"agree": 10, "disagree": 0}, "on_each_pair's_order": {"agree": 37, "disagree": 3, "too_close_to_tell": 5}}, "PW6B95-D3(BJ) against ωB97M-V": {"on_each_member's_sign": {"agree": 10, "disagree": 0}, "on_each_pair's_order": {"agree": 43, "disagree": 0, "too_close_to_tell": 2}, "mean_difference": -7.67, "mean_absolute_difference_as_percent_of_the_mean_size": 8.3, "mean_absolute_difference_in_changes_between_members_as_percent_of_their_mean_size": 15.6}, "PBE0-D3(BJ) against ωB97M-V": {"on_each_member's_sign": {"agree": 10, "disagree": 0}, "on_each_pair's_order": {"agree": 43, "disagree": 0, "too_close_to_tell": 2}, "mean_difference": -13.9, "mean_absolute_difference_as_percent_of_the_mean_size": 13.9, "mean_absolute_difference_in_changes_between_members_as_percent_of_their_mean_size": 8.1}, "r²SCAN-D4 against ωB97M-V": {"on_each_member's_sign": {"agree": 10, "disagree": 0}, "on_each_pair's_order": {"agree": 37, "disagree": 3, "too_close_to_tell": 5}, "mean_difference": -19.8, "mean_absolute_difference_as_percent_of_the_mean_size": 25.4, "mean_absolute_difference_in_changes_between_members_as_percent_of_their_mean_size": 45.4}}}]}